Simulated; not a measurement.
{"reaction": "Co(tmeda)Cl2 + CH3 → Co(CH3N(CH3)CH2CHN(CH3)CH3)Cl2 + CH4", "what": "Abstraction in the gas: CH3 takes H from C.", "abbreviations": {"tmeda": "tetramethylethylenediamine, C6H16N2"}, "about": "One reaction of two uncharged molecules in the gas. The first is a precursor for atomic layer or chemical vapour deposition, a fragment of one or the product of its earlier exchanges, and the other a co-reactant, etchant, by-product or radical that it may meet. Such reactions run where doses overlap, and are only analogues of those on a surface. The reaction was listed by rule, so the same pair may react faster in another way, and its molecules may never have been made. Each is taken as a monomer, though some, such as BH3 and many of Al's, dimerise. Formulas show which atoms are joined, and no multiple bonds.", "method": {"program": "PySCF 2.15.1, in Gaussian basis sets with density fitting. Elements beyond Kr have scalar-relativistic core potentials, and lighter ones no relativity.", "search": "The learned potential OrbMol-v2 searched each molecule's shapes, conformers and spins. It sought the path from random guesses with the bonds half made, and by drawing the free molecules together, and followed each saddle down on both sides. Isomers of one complex are taken to interconvert freely.", "structures": "The lowest few forms of each molecule and the lowest path's saddles were relaxed in ωB97X-D3(BJ), in def2-TZVP with def2-SVP on C and H. So were that path's intermediates, and the reactants' complex and the deepest one where the potential binds them by over 34 kJ/mol, in one whole spin. That functional also gave the harmonic vibrations (by finite differences), the dipoles, the Mayer bond orders and the Hirshfeld charges, whose free atoms are spherical, spin-restricted Hartree–Fock ones.", "energies": "Single points on those structures in def2-TZVPD, with no counterpoise correction. ωB97M-V is the main method, and each molecule has the spin that is lowest in it. Open shells are unrestricted, and so is a singlet saddle, pair's complex or molecule with a partly filled d shell, where ωB97X-D3(BJ) finds that lower. Those states were tested for stability only in that functional, from which the others start. The d⁰ molecules of Cr, Ru and Os were tested too, unless a doubt says otherwise, but are taken as open shells only where all four functionals prefer that by 8 kJ/mol or more, since exact exchange favours it. Other singlet molecules are restricted and untested. r²SCAN has no exact exchange, and usually puts barriers too low. Spin–orbit coupling is left out, but for the levels of free O, OH and halogen atoms, which are from separate first-order PBE0 runs in our DFT code.", "thermal_terms": "Ideal gases at 1 bar, of rigid rotors with unscaled harmonic vibrations, each in one conformer. The entropy of modes under about 100 cm⁻¹ is damped by Grimme's formula. All the methods share these terms.", "rates": "Transition-state theory from the free reactants over each saddle, with Eckart's tunnelling. That is in series with their meeting, as hard spheres 5 Å across, and with the products' parting, by detailed balance with such a meeting (or for a single product, with its falling apart at kT/h). They're forward rates, in the limit of high pressure, with any complex in a steady state. An error of 10 kJ/mol changes one eightfold at 300 °C. The shared entropies' error can be tenfold too, and isn't in the spread."}, "known_errors": ["Against measurements on small molecules, ωB97M-V missed three of our five marks. Its reaction enthalpies are off by 7 kJ/mol on average (8%) in 27 cases with no transition metal, which passed, and by 20 (24%) in 14 with one, which missed. Its 16 rates of abstraction are off threefold on average, which passed. Its 12 other rates are off twentyfold, and their changes between like cases by 106%, which missed. The worst are its only two of transition metals: Ti(NMe2)4 with NH3 is ten million times too slow, for no known reason, and Fe(CO)4 with H2, which changes spin, 20,000 times too fast. Its 20 activation energies are off by 7 kJ/mol (42%), which missed. In that order CCSD(T), which lacks that Ti case, is off by 6%, 16%, elevenfold, eightfold and 21%. Four more cases have no calculated rate. Nearly all the rates are of silanes and germanes, and none is of Mo, W, Ru, Rh or Ir, nor of an exchange between centres, a silylation, an addition to an oxo or a transfer of O.", "In 47 random cases with a rate, most of them small, a separate search from other random starts gave one over ten times higher in 1 (2%), by 300,000 times, and over ten times lower in 2.", "DFT refines only the potential's lowest saddle for a stage, unless that fails. "], "molecules": {"Co(tmeda)Cl2": {"spin": "quartet", "reacting_bonds": ["C–H 1.11 Å, order 0.93"], "charges_e": ["Co +0.26", "C -0.02"], "dipole_D": 8.75, "symmetry_number": 2}, "CH3": {"spin": "doublet", "dipole_D": 0.0, "symmetry_number": 6}, "Co(CH3N(CH3)CH2CHN(CH3)CH3)Cl2": {"spin": "triplet", "other_spins_over_it_kJ_mol": {"quintet": {"ωB97M-V": 20.2, "PW6B95-D3(BJ)": 35.6, "PBE0-D3(BJ)": 27.9, "r²SCAN-D4": 43.1}}, "charges_e": ["Co +0.24"], "dipole_D": 6.86, "symmetry_number": 1}, "CH4": {"spin": "singlet", "reacting_bonds": ["C–H 1.10 Å, order 1.00"], "dipole_D": 0.0, "symmetry_number": 12}}, "reaction_enthalpy_at_298_K_kJ_mol": {"ωB97M-V": -42.6, "PW6B95-D3(BJ)": -66.5, "PBE0-D3(BJ)": -53.9, "r²SCAN-D4": -68.3, "range": "25.7 kJ/mol, 44% of their mean size", "signs": "agree"}, "of_which_zero_point_kJ_mol": 3.5, "reaction_entropy_at_298_K_J_mol_K": 9.3, "ωB97M-V_reaction_free_energy_at_1_bar_kJ_mol": {"100 °C": -45.7, "200 °C": -46.0, "300 °C": -46.1, "400 °C": -46.1}, "paths": [{"whole_spin": "triplet", "tries": 168, "path": "The lowest found. A lower one may exist.", "stages": [{"saddle_between": "the reactants' complex and the products' complex, by descents on the potential, whose saddle is like this one", "imaginary_mode_cm-1": "1757i", "enthalpy_over_the_free_reactants_at_298_K_kJ_mol": {"ωB97M-V": 41.2, "PW6B95-D3(BJ)": 29.6, "PBE0-D3(BJ)": 24.5, "r²SCAN-D4": 21.2, "range": "20.0 kJ/mol, 69% of their mean size", "signs": "agree"}, "of_which_zero_point_kJ_mol": -3.6, "entropy_at_298_K_J_mol_K": -137.2, "parting": ["C–H 1.31 Å, order 0.51"], "forming": ["C–H 1.41 Å, order 0.53"], "charge_on_the_first_reactants_atoms_e": 0.01, "spin_on_them": 2.52, "structure_Å": "Co 0.00 0.00 0.00; C 2.57 0.03 1.56; H 2.00 0.34 2.44; H 2.48 -1.06 1.46; H 3.63 0.32 1.68; N 1.99 0.67 0.37; C 2.01 2.14 0.53; H 3.04 2.51 0.65; H 1.41 2.41 1.40; H 1.54 2.63 -0.34; C 2.65 0.23 -0.85; H 3.81 0.82 -1.00; H 2.90 -0.84 -0.76; C 1.84 0.53 -2.10; H 2.41 0.23 -3.00; H 1.67 1.61 -2.18; N 0.52 -0.14 -2.06; C 0.64 -1.55 -2.46; H 0.96 -1.63 -3.52; H -0.34 -2.04 -2.34; H 1.35 -2.08 -1.81; C -0.45 0.55 -2.93; H -1.42 0.04 -2.86; H -0.12 0.55 -3.98; H -0.59 1.58 -2.58; Cl -0.11 -2.06 0.82; Cl -1.36 1.73 0.23; C 5.04 1.46 -1.21; H 5.52 1.48 -0.22; H 5.56 0.81 -1.93; H 4.79 2.45 -1.60"}]}], "rates": {"°C": [100, 200, 300, 400], "log10_rate_constant_cm3_per_molecule_and_s": {"ωB97M-V": [-18.4, -17.5, -16.8, -16.3], "PW6B95-D3(BJ)": [-16.9, -16.3, -15.8, -15.4], "PBE0-D3(BJ)": [-16.3, -15.7, -15.3, -15.0], "r²SCAN-D4": [-15.8, -15.4, -15.1, -14.8], "range": [2.6, 2.1, 1.7, 1.5]}, "ωB97M-V_log10_chance_per_collision": [-9.2, -8.4, -7.7, -7.2], "ωB97M-V_limited_at_300_°C_by": "a saddle", "ωB97M-V_tunnelling_factor_at_the_highest_saddle": [9.9, 3.8, 2.4, 1.9]}, "doubts": ["Some of these results are doubtful; see the notes after them."], "notes_on_the_results": {"doubts": ["Co(CH3N(CH3)CH2CHN(CH3)CH3)Cl2 mixes spins (⟨S²⟩ is 2.60 in ωB97M-V, for 2), so one determinant describes it poorly, and nothing was projected out.", "The triplet saddle mixes spins (⟨S²⟩ is 2.99 in ωB97M-V, for 2), so one determinant describes it poorly, and nothing was projected out."]}, "run_times": ["search over shapes, conformers and spins, with the learned potential OrbMol-v2, 2 runs (26 to 27 atoms): 89 to 149 s each on 16 vCPUs (AMD EPYC).", "ωB97X-D3(BJ) relaxations and vibrations, and single points in four functionals, in PySCF, 2 runs (26 to 27 atoms): 9,839 to 15,200 s each on 16 vCPUs (AMD EPYC).", "search over shapes, conformers and spins, with the learned potential OrbMol-v2, 2 runs (4 to 5 atoms): 9 to 13 s each on 4 vCPUs (AMD EPYC, Intel Xeon).", "ωB97X-D3(BJ) relaxations and vibrations, and single points in four functionals, in PySCF, 2 runs (4 to 5 atoms): 15 to 17 s each on 4 vCPUs (AMD EPYC).", "search for a reaction's path, with the learned potential OrbMol-v2, 2 runs (31 atoms): 1,567 to 1,700 s each on 16 vCPUs (AMD EPYC).", "ωB97X-D3(BJ) saddle search and vibrations, and single points in four functionals, in PySCF (31 atoms): 8,945 s on 16 vCPUs (AMD EPYC)."]}